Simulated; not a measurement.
{"property": "ideal tensile strength", "host": "LiTaO3", "host_structure": "LiNbO3-type", "load": "tension along [2 -1 -1 3]", "series": ["Ideal strengths of LiNbO3-type LiTaO3", "The ideal strength of LiNbO3-type crystals in tension along [2 -1 -1 3]"], "definition": "The crystal is stretched along [2 -1 -1 3], which is z, with its atoms and the other five stresses relaxed. The ideal strength is the first peak of the true stress against the engineering strain, along a path that keeps the cell's periodicity and the symmetry that the load leaves. It is an upper bound for a crystal with no defects, and real ones usually fail far below it.", "method": "r²SCAN, PBEsol and RPBE each relaxed the crystal and followed its own path, in VASP 6.6.1 (a patched build), in a cell of 10 atoms with 200 k-points and Gaussian smearing of 0.07 eV. All values are from plane waves to 600 eV and the PAW datasets Li_sv_GW, Ta_sv_GW and O_GW_new. Stresses were corrected for the basis's Pulay stress. An optimiser of ours relaxed whatever the load's symmetry leaves free, until what was left should change the stress by about 1% or 0.02 GPa, though a point, even the peak, can be some 6% high where the crystal is about to give way. The highest point was then nudged, within that symmetry, and relaxed again more tightly. A fall of under 2% or 0.03 GPa isn't counted as a peak. The peak is the highest calculated point, so its strain can be off by half a step, and its stress can be about 2% low. HSE06 is a single point at r²SCAN's peak, on 27 k-points. Its stress is the slope of its energy along that path, with r²SCAN's change to the finer mesh added, so it only estimates its own peak. The runs had no spin. r²SCAN's path was tested near its highest stress, and further back if it was unstable there. The test took the phonons by finite displacements (Phonopy), at Γ alone, and long waves in every direction from the elastic constants under that stress. It misses instabilities at other wavevectors, and any that has healed by that strain. Wavevectors are in the conventional cell's reciprocal vectors. Gaps are those on the k-mesh. There is no spin–orbit coupling, zero-point motion or temperature.", "known_errors": "On the cases calculated so far, the main method missed its check against published measurements, most of them taken from abstracts or at second hand: the limit in tension should be at least the strength of the best whiskers, nanowires and sheets, and was 2.4 times that at the median of 31 axes. But it was over 10% below in 5, mostly fcc metals along [1 1 0], whose measurements are themselves doubtful. Over all, the order was right in 84% of the pairs whose measurements differ by over 30%. In a sample of cases, a finer k-mesh with less smearing moved most peaks by under 1%, but several metals' by up to 7%. Where a curve pauses, the mesh can also decide whether that pause counts as the first peak, and so change the value severalfold. Single points in a second code, our DFT code, on the same structures gave most peak stresses within 2%, and all over 1 GPa within 6%. Where PBEsol's peak was estimated in the same way as HSE06's, as a test, it missed that functional's own by 1% at the median, but by over 10% in a few cases.", "peak_stress_GPa": {"r2SCAN": 13.7, "PBEsol": 13.2, "RPBE": 7.12, "HSE06": 12.4}, "agreement": "The methods span 6.58 GPa, or 57% of their mean size.", "strain_at_the_peak_percent": {"r2SCAN": 8.8, "PBEsol": 8.8, "RPBE": 6.2}, "how_the_path_ends": {"r2SCAN, PBEsol and RPBE": "The stress passes through a smooth peak."}, "earlier_instability": "In r²SCAN no tested phonon or long wave is clearly unstable at a strain of 7.5%, where the stress is 97% of its highest.", "peak_stress_over_modulus_under_this_load_r2SCAN": 0.056, "unstrained_crystal": {"space_group": "R3c (161)", "conventional_cell_to_which_the_indices_refer": {"r2SCAN": {"a_ang": 5.136, "c_ang": 13.798, "gamma": 120.0}, "PBEsol": {"a_ang": 5.143, "c_ang": 13.776, "gamma": 120.0}, "RPBE": {"a_ang": 5.247, "c_ang": 14.043, "gamma": 120.0}}, "modulus_under_this_load_from_the_elastic_constants_r2SCAN_GPa": 243, "the_same_from_a_parabola_through_the_path's_first_three_points_r2SCAN_GPa": 244, "structure_r2SCAN": {"cell_ang": [[0.802, 1.483, 5.206], [-4.011, 1.483, 3.415], [-1.604, -2.965, 4.31]], "atoms_ang": ["Li -1.345 0.000 3.613", "Li -3.751 0.000 10.078", "Ta 0.020 0.000 -0.054", "Ta -2.387 0.000 6.412", "O -2.520 -1.436 4.930", "O -0.452 0.162 5.700", "O -2.783 1.274 4.832", "O -4.263 -0.208 6.735", "O -2.119 1.529 7.533", "O -1.780 -1.321 7.659"]}}, "path_r2SCAN": {"columns": ["strain_percent", "stress_GPa", "energy_meV_per_atom", "volume_change_percent", "strain_along_x_percent", "strain_along_y_percent", "the_Ta–O_bond_that_stretches_most_ang", "gap_eV"], "rows": ["0.0 | -0.01 | 0.0 | 0.0 | 0.0 | 0.0 | 2.068 | 4.34", "1.0 | 2.38 | 0.8 | 0.5 | -0.3 | -0.3 | 2.087 | 4.29", "2.5 | 5.79 | 4.7 | 1.2 | -0.6 | -0.6 | 2.123 | 4.24", "5.0 | 10.4 | 17.9 | 2.6 | -1.1 | -1.2 | 2.207 | 4.19", "7.5 | 13.3 | 37.0 | 4.1 | -1.5 | -1.7 | 2.329 | 4.16", "8.8 | 13.7 | 47.6 | 5.1 | -1.6 | -1.8 | 2.405 | 4.15", "10.0 | 13.3 | 58.3 | 6.2 | -1.6 | -1.9 | 2.497 | 4.14"]}, "tests_of_stability_r2SCAN": {"columns": ["strain_percent", "lowest_phonon", "stiffness_of_the_softest_long_wave_GPa"], "rows": ["7.5 | 3.99 THz at Γ | 24.2"]}, "path_PBEsol_strain_percent_and_stress_GPa": "0.0 0.01; 1.0 2.24; 2.5 5.44; 5.0 9.99; 7.5 12.7; 8.8 13.2; 10.0 12.7", "path_RPBE_strain_percent_and_stress_GPa": "0.0 -0.03; 1.0 1.84; 2.5 4.21; 3.8 5.75; 4.4 6.34; 5.0 6.74; 6.2 7.12; 6.9 7.02; 7.5 6.71; 10.0 4.92", "at_the_highest_stress_r2SCAN": {"space_group": "P1 (1)", "stresses_xx_yy_zz_yz_xz_xy_GPa_tension_positive": [0.0, 0.0, 13.7, 0.0, -0.01, 0.0], "bonds_in_the_cell_with_their_lengths_unstrained_and_here_ang": ["1 Ta–O: 2.07 to 2.40", "1 Ta–O: 2.07 to 2.36", "1 Li–O: 2.03 to 2.30", "1 Li–O: 2.03 to 2.17", "1 Li–O: 2.03 to 2.12", "1 Ta–O: 2.07 to 2.10", "1 Li–O: 2.28 to 2.31", "13 more sets", "1 Ta–O: 1.92 to 1.85", "1 Ta–O: 1.92 to 1.84", "1 Li–O: 2.28 to 2.18"], "structure": {"cell_ang": [[0.787, 1.455, 5.65], [-3.95, 1.462, 3.547], [-1.575, -2.909, 4.71]], "atoms_ang": ["Li -1.308 0.013 3.999", "Li -3.707 0.004 10.922", "Ta 0.114 0.002 0.005", "Ta -2.302 -0.070 6.936", "O -2.490 -1.405 5.331", "O -0.461 0.165 6.123", "O -2.761 1.259 5.041", "O -4.222 -0.187 7.179", "O -2.131 1.518 8.005", "O -1.775 -1.267 8.236"]}}, "gaps_there_on_HSE06's_mesh_eV": {"HSE06": 5.19, "r2SCAN": 4.15}, "run_times": ["r²SCAN relaxation of the crystal, in VASP (10 atoms): 512 s on 32 vCPUs (AMD EPYC).", "r²SCAN relaxations along the path, in VASP, 2 runs (10 atoms): 1,312 to 1,466 s each on 32 vCPUs (AMD EPYC).", "HSE06 single point at the peak, in VASP (10 atoms): 952 s on 32 vCPUs (AMD EPYC).", "r²SCAN single point at the peak, in VASP (10 atoms): 46 s on 32 vCPUs (AMD EPYC).", "r²SCAN phonons and stiffness of the unstrained crystal, in VASP (20 atoms): 1,441 s on 32 vCPUs (AMD EPYC).", "r²SCAN phonons and stiffness of the strained crystal, in VASP (10 atoms): 3,005 s on 32 vCPUs (Intel Xeon).", "PBEsol relaxation of the crystal, in VASP (10 atoms): 180 s on 32 vCPUs (AMD EPYC).", "PBEsol relaxations along the path, in VASP, 2 runs (10 atoms): 258 to 1,488 s each on 32 vCPUs (AMD EPYC, Intel Xeon).", "RPBE relaxation of the crystal, in VASP (10 atoms): 203 s on 32 vCPUs (AMD EPYC).", "RPBE relaxations along the path, in VASP, 2 runs (10 atoms): 475 to 1,562 s each on 32 vCPUs (AMD EPYC)."]}